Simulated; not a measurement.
{"property": "nucleation of a metal on a surface: a small cluster, flat against heaped", "metal": "Sn", "atoms": 2, "substrate": "Mo(110)", "series": ["Sn clusters on Mo(110), by the number of atoms", "Clusters of 2 atoms on Mo(110), by the metal", "Clusters of 2 Sn atoms, by the substrate"], "slab": "The slab was cut from the bulk crystal, and its lowest 48 atoms are held. Its cell has 96 atoms.", "method": "Plane-wave PAW DFT, with a dipole correction, a 3×3 k-mesh and 0.15 eV of Gaussian smearing, from which the energies are extrapolated to none. r²SCAN+rVV10 (cutoff 450 eV) chose the structures. RPBE (420 eV) and PBEsol (420 eV) relaxed those again wherever they give a value, with no wider search. Each of these has its own lattice constant. In the DFT code each final energy had a search for lower electronic states with collinear spins, which doesn't try every magnetic order. There is no spin–orbit, zero-point or thermal term, and no vibrations were calculated. The free atom is in each method's lowest state, which needn't be the real atom's.", "search": "The learned potentials PET-MAD-S v1.6.0 and PET-OMat-S v1.0.0 (with D3) relaxed 200 random, grown and altered starts, and any that split or came within 4.3 Å of its periodic image was dropped. r²SCAN+rVV10 at 450 eV on a 2×2 k-mesh shifted off Γ began to relax 5 of their low structures, and went on with 3, of which 1 had the full settings. A potential also chose some of the relaxations' steps, but every structure here ends on DFT's own forces (at most 0.06 eV/Å, or 0.08 in the other relaxed methods).", "definitions": "A cluster is heaped if an atom sits on top of others, or stands over 1.2 Å above one and clearly further from the slab, so an upright one counts. Any other is called flat, and can be tilted, puckered or even three-dimensional. Either may be a saddle. One under which a bond of the slab has parted counts apart, as reacted. Reactions, alloying and defects weren't searched for. But for their difference, the energies are of the lower of flat and heaped, and a positive binding is a gain.", "known_errors": "This method missed our own marks against measurements. In r²SCAN+rVV10, dimers' binding on metals had a median error of 47% (0.09 eV; always guessing the measured median gives 34%), too strong in 6 of 14, with the right sign in 10 of 11 changes over 0.1 eV. Lone atoms' binding, nearly all on metals, had a median error of 26% (0.53 eV; always guessing the measured median gives 15%), too strong in 21 of 26, with the right sign in 48 of 62 changes over 0.1 eV. Whether the flat cluster of six is the lower gave the observed wetting in 50 of 59 pairs, and wrongly said 'wets' in 9 and 'does not wet' in 0, while guessing that metals alone are wetted gets 50. No nitride, silica or passivated face was among these. A search of twice the effort from another seed, on 25 random pairs of this sort, ended over 0.1 eV lower for 8 of 129 structures and as much higher for 1 (by at most 1.2 eV, or 11% of that one's binding against free atoms). It found 6 forms that the first hadn't, and missed 3. With a denser mesh (and a metal one layer thicker) or a wider sheet, the binding per atom of 12 clusters of four against free atoms moved by at most 0.09 eV (2%). Heaped less flat moved by at most 0.11 eV (10% of its mean size), but for one case whose new search missed the lowest heap, by 2.0 eV.", "doubts": ["Some of these results are doubtful; see the notes after them."], "energies_eV": {"binding per atom, against lone adatoms": {"r²SCAN+rVV10": 0.1, "RPBE": 0.08, "PBEsol": 0.11}, "binding of the last atom, against a lone adatom": {"r²SCAN+rVV10": 0.2, "RPBE": 0.15, "PBEsol": 0.21}, "binding per atom, against free atoms": {"r²SCAN+rVV10": 4.75, "RPBE": 3.94, "PBEsol": 4.83}}, "agreement_on_the_sign": {"binding per atom, against lone adatoms": "all 3 methods agree"}, "forms_not_found": {"heaped": "Of the heaped structures that r²SCAN+rVV10 followed, 2 became flat."}, "structures_in_r²SCAN+rVV10": {"surface_cell_ang": [[10.89, -7.7], [7.26, 10.27]], "flat": {"shape": "a line", "raised_atoms": 0, "distances_between_neighbours_ang": [2.95], "each_atom's_nearest_in_the_slab_ang": ["Mo 2.75, Mo 2.83, Mo 3.08", "Mo 2.75, Mo 2.83, Mo 3.08"], "heights_over_the_clean_slab's_highest_atom_but_H_ang": [2.27, 2.27], "largest_move_of_a_slab_atom_but_H_ang": 0.1, "bader_charge_e": -0.23, "atoms'_Hirshfeld_moments_muB": [0.0, 0.0], "moment_of_the_cell_muB": 0.0, "work_function_eV": 4.75, "binding_within_the_cluster_lifted_off_and_frozen_eV": 2.43, "binding_of_that_frozen_cluster_to_the_slab_eV": 7.07, "distance_to_its_periodic_image_ang": 11.1, "atoms_from_its_middle_ang": ["Sn 1.48 0.04 0.00", "Sn -1.48 -0.04 0.00"], "nearest_slab_atoms_ang": ["Mo 2.30 1.34 -2.27", "Mo -2.30 -1.34 -2.27", "Mo -0.39 1.35 -2.22", "Mo 0.39 -1.35 -2.22", "Mo -3.16 1.29 -2.21", "Mo 3.16 -1.29 -2.21"]}}, "lone_adatom": {"binding_against_the_free_atom_eV": {"r²SCAN+rVV10": 4.65, "RPBE": 3.86, "PBEsol": 4.72}, "in_r²SCAN+rVV10": {"each_atom's_nearest_in_the_slab_ang": ["Mo 2.73, Mo 2.73, Mo 3.06, Mo 3.07"], "heights_over_the_clean_slab's_highest_atom_but_H_ang": [2.18], "largest_move_of_a_slab_atom_but_H_ang": 0.08, "bader_charge_e": -0.14, "atoms'_Hirshfeld_moments_muB": [0.0], "moment_of_the_cell_muB": 0.0, "work_function_eV": 4.75}}, "free_atom's_unpaired_electrons": {"r²SCAN+rVV10": 2.0, "RPBE": 2.0, "PBEsol": 2.0}, "clean_slab_in_r²SCAN+rVV10": {"work_function_eV": 4.75}, "notes_on_the_results": {"doubts": ["The program questioned the state or energy of the free atom in PBEsol (fractionally_occupied_shell)."]}, "run_times": ["search for a cluster's structures on the learned potential PET-MAD-S v1.6.0, 2 runs (97 to 98 atoms): 190 to 247 s each on 8 vCPUs (AMD EPYC).", "search for a cluster's structures on the learned potential PET-OMat-S v1.0.0, 2 runs (97 to 98 atoms): 65 to 336 s each on 8 vCPUs (AMD EPYC, Intel Xeon).", "r²SCAN+rVV10 points of a first look at a cluster (first steps chosen on PET-MAD-S v1.6.0, corrected to them), in the DFT code, 2 runs (97 to 98 atoms): 320 to 325 s each on 8 vCPUs (AMD EPYC 9755).", "r²SCAN+rVV10 points of a first look at a cluster (first steps chosen on PET-OMat-S v1.0.0, corrected to them), in the DFT code, 5 runs (97 to 98 atoms): 236 to 341 s each on 8 vCPUs (AMD EPYC 9755).", "r²SCAN+rVV10 points that relax a cluster (first steps chosen on PET-MAD-S v1.6.0, corrected to them), in the DFT code, 2 runs (97 to 98 atoms): 152 to 185 s each on 8 vCPUs (AMD EPYC 9755).", "r²SCAN+rVV10 points that relax a cluster (first steps chosen on PET-OMat-S v1.0.0, corrected to them), in the DFT code, 2 runs (98 atoms): 1,806 to 1,862 s each on 8 vCPUs (AMD EPYC 9755).", "r²SCAN+rVV10 points that relax a cluster, with the search for lower states (first steps chosen on PET-MAD-S v1.6.0, corrected to them), in the DFT code, 2 runs (97 to 98 atoms): 513 to 756 s each on 32 vCPUs (AMD EPYC, Intel Xeon).", "RPBE points that relax a cluster, with the search for lower states (first steps chosen on PET-MAD-S v1.6.0, corrected to them), in the DFT code, 2 runs (97 to 98 atoms): 475 to 485 s each on 32 vCPUs (AMD EPYC 9755).", "PBEsol points that relax a cluster, with the search for lower states (first steps chosen on PET-MAD-S v1.6.0, corrected to them), in the DFT code, 2 runs (97 to 98 atoms): 325 to 502 s each on 32 vCPUs (AMD EPYC 9755, Intel Xeon).", "r²SCAN+rVV10 single points of a cluster lifted off its slab, with the search for lower states, in the DFT code (2 atoms): 54 s on 8 vCPUs (AMD EPYC 9755).", "r²SCAN+rVV10 relaxation of a bulk metal in the DFT code (1 atoms): 9 s on 8 vCPUs (AMD EPYC).", "r²SCAN+rVV10 relaxation of a clean slab (96 atoms): 973 s on 16 vCPUs (AMD EPYC).", "test of whether clusters break a slab's bonds, on the learned potential PET-MAD-S v1.6.0 (100 atoms): 55 s on 4 vCPUs (Intel Xeon).", "test of whether clusters break a slab's bonds, on the learned potential PET-OMat-S v1.0.0 (100 atoms): 57 s on 4 vCPUs (AMD EPYC).", "RPBE relaxation of a bulk metal in the DFT code (1 atoms): 7 s on 8 vCPUs (AMD EPYC).", "RPBE relaxation of a clean slab, 2 runs (96 atoms): 52 to 406 s each on 16 vCPUs (AMD EPYC).", "PBEsol relaxation of a bulk metal in the DFT code (1 atoms): 7 s on 8 vCPUs (AMD EPYC).", "PBEsol relaxation of a clean slab, 2 runs (96 atoms): 48 to 577 s each on 16 vCPUs (AMD EPYC).", "r²SCAN+rVV10 single point of a clean slab, with the search for lower states, in the DFT code (96 atoms): 891 s on 16 vCPUs (AMD EPYC).", "r²SCAN+rVV10 states of a free atom in the DFT code (1 atoms): 148 s on 8 vCPUs (AMD EPYC).", "RPBE single point of a clean slab, with the search for lower states, in the DFT code (96 atoms): 519 s on 16 vCPUs (AMD EPYC).", "RPBE states of a free atom in the DFT code (1 atoms): 39 s on 8 vCPUs (AMD EPYC).", "PBEsol single point of a clean slab, with the search for lower states, in the DFT code (96 atoms): 446 s on 16 vCPUs (AMD EPYC).", "PBEsol states of a free atom in the DFT code (1 atoms): 70 s on 8 vCPUs (AMD EPYC)."]}